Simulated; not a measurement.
{"formula": "RaLaBr4", "space_group": "C2/c", "property": "Bader charges", "method": {"name": "r²SCAN+rVV10, with Bader's analysis of the density", "program": "our DFT code", "known_error": "In our tests on over 100 crystals, our DFT code's and VASP's mean charges of an element differed by 0.01 e in the median, and by about 0.3 e at most, in perchlorates, where our DFT code's match a calculation with all the electrons."}, "notes": ["A Bader charge is not an oxidation state: in a salt it's usually smaller, and in an alloy it also counts how the atoms share the space.", "Our own script averages the atoms' charges, and gives any maximum of the density on a bond between two like atoms of a non-metal or metalloid to those atoms.", "Electrons between the atoms, as in an electride, count as an atom's unless the density has a maximum there.", "The values leave out spin–orbit coupling.", "The remaining notes are on the crystal's structure and ground state.", "Nearly all the compounds of Ra from which the hull is built are copies of like elements' compounds, so a missing competing phase is likelier than usual."], "caution": "The crystal's structure or ground state is in some doubt; see the notes after the results.", "values": {"mean_charges_e": {"Ra": 1.61, "La": 1.47, "Br": -0.77}, "mean_basin_volumes_Å3": {"Ra": 31.5, "La": 23.1, "Br": 37.5}}, "structure": {"cell": {"a": 9.796, "b": 14.202, "c": 7.031, "beta": 121.38}, "sites": [["Ra", "4e", 0, 0.1365, 0.25], ["La", "4e", 0, 0.5006, 0.25], ["Br", "8f", 0.1127, 0.3277, 0.5823], ["Br", "8f", 0.2069, 0.0639, 0.7863]], "relaxed_in": "r²SCAN+rVV10", "starting_structure": "a guess, made by putting other elements into another crystal's structure, with its cell estimated from like compounds, by learned potentials and a fit to DFT's volumes"}, "ground_state": {"method": "r²SCAN+rVV10", "program": "our DFT code", "energy_above_hull_meV_per_atom": 1, "magnetic_order": "none"}, "notes_on_the_results": {"notes": ["The basins leave out 2% of the cell, where the density is under 0.001 electrons per bohr³.", "The remaining notes are on the crystal's structure and ground state.", "The ground state's bands, in r²SCAN+rVV10, touch or overlap only slightly, and that functional can close a real gap."]}, "run_times": {"this_property": ["Our DFT code, r²SCAN+rVV10 single point with Bader charges (12 atoms, 224 k-points): 31 s on 16 vCPUs (Intel Xeon)."]}}